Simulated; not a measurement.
{"series": "Competing phases: a (hkl) superlattice of perovskite SrTiO₃ and LaAlO₃, with 1 and 1 planes of cations in turn, stress-free", "what_changes": "the layers' plane", "about": "These values are gathered from the members' own records, and the series may have further members that aren't given here. A pair of members is compared in the methods that have both. The methods disagree on it if two put it in opposite orders, each by more than any stated margin, and it's otherwise too close to tell if one is within that margin. Signs are counted likewise. A percentage is null where the mean size is within the margin. Agreement between methods doesn't show that they're right.", "quantities": [{"quantity": "its energy over the compounds into which it could split, in meV per formula unit", "methods_and_checks": ["DFT in VASP at 0 K, in small ordered cells, from structures that the learned potential PET-MAD proposed. Each functional has its own relaxations, but for HSE06, which is on the r²SCAN+rVV10 structures. For such cells it has no check against measurements."], "members": [{"member": "(001)", "r²SCAN+rVV10": 40.5, "PBEsol": 26.4, "LDA": 21.5, "HSE06": 36.0}, {"member": "(110)", "r²SCAN+rVV10": 76.3, "PBEsol": 62.8, "LDA": 59.7, "HSE06": 80.0}, {"member": "(111)", "r²SCAN+rVV10": 40.7, "PBEsol": 39.2, "LDA": 30.4, "HSE06": 51.2}], "agreement": {"margin": 1.5, "all methods": {"on_each_member's_sign": {"agree": 3, "disagree": 0}, "on_each_pair's_order": {"agree": 2, "disagree": 0, "too_close_to_tell": 1}}, "PBEsol against r²SCAN+rVV10": {"on_each_member's_sign": {"agree": 3, "disagree": 0}, "on_each_pair's_order": {"agree": 2, "disagree": 0, "too_close_to_tell": 1}, "mean_difference": -9.7, "mean_absolute_difference_as_percent_of_the_mean_size": 18.5, "mean_absolute_difference_in_changes_between_members_as_percent_of_their_mean_size": 35.2}, "LDA against r²SCAN+rVV10": {"on_each_member's_sign": {"agree": 3, "disagree": 0}, "on_each_pair's_order": {"agree": 2, "disagree": 0, "too_close_to_tell": 1}, "mean_difference": -15.3, "mean_absolute_difference_as_percent_of_the_mean_size": 29.1, "mean_absolute_difference_in_changes_between_members_as_percent_of_their_mean_size": 24.3}, "HSE06 against r²SCAN+rVV10": {"on_each_member's_sign": {"agree": 3, "disagree": 0}, "on_each_pair's_order": {"agree": 2, "disagree": 0, "too_close_to_tell": 1}, "mean_difference": 3.23, "mean_absolute_difference_as_percent_of_the_mean_size": 11.9, "mean_absolute_difference_in_changes_between_members_as_percent_of_their_mean_size": 41.9}}}]}